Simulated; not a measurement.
{"formula": "SrAgSi3", "space_group": "I4mm", "property": "Bader charges", "method": {"name": "r²SCAN, with Bader's analysis of the density", "program": "our DFT code", "known_error": "In our tests on over 100 crystals, our DFT code's and VASP's mean charges of an element differed by 0.01 e in the median, and by about 0.3 e at most, in perchlorates, where our DFT code's match a calculation with all the electrons."}, "notes": ["Sites are numbered by element in the order of the structure's list, and are given only where an element's atoms differ by 0.05 e or more.", "A Bader charge is not an oxidation state: in a salt it's usually smaller, and in an alloy it also counts how the atoms share the space.", "Our own script averages the atoms' charges, and gives any maximum of the density on a bond between two like atoms of a non-metal or metalloid to those atoms.", "Electrons between the atoms, as in an electride, count as an atom's unless the density has a maximum there."], "structure": {"cell": {"a": 4.402, "c": 10.191}, "sites": [["Sr", "2a", 0, 0, 0], ["Ag", "2a", 0, 0, 0.3735], ["Si", "2a", 0, 0, 0.6249], ["Si", "4b", 0, 0.5, 0.2433]], "relaxed_in": "r²SCAN", "starting_structure": "a guess, made by putting other elements into a known structure and scaling its cell"}, "values": {"mean_charges_e": {"Sr": 1.41, "Ag": -0.64, "Si": -0.26}, "charges_of_unlike_sites_e": {"Si1": -0.33, "Si2": -0.22}, "mean_basin_volumes_Å3": {"Sr": 18.2, "Ag": 21.8, "Si": 19.6}}, "ground_state": {"method": "r²SCAN", "program": "our DFT code", "energy_above_hull_meV_per_atom": 137, "magnetic_order": "none"}, "run_times": {"this_property": ["Our DFT code, r²SCAN single point with Bader charges (5 atoms, 864 k-points): 16 s on 4 vCPUs (Intel Xeon)."]}}